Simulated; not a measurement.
{"series": "Ordered monolayers: R–SH → RS* + H*; bare α-Al₂O₃(0001); 5.11 molecules per nm²", "what_changes": "the tail", "about": "These values are gathered from the members' own records, and the series may have further members that aren't given here. A pair of members is compared in the methods that have both. The methods disagree on it if two put it in opposite orders, each by more than any stated margin, and it's otherwise too close to tell if one is within that margin. Signs are counted likewise. A percentage is null where the mean size is within the margin. Agreement between methods doesn't show that they're right.", "quantities": [{"quantity": "the energy of the equation, per molecule, in eV", "members": [{"member": "R = ethyl", "rev-vdW-DF2": -1.55, "r²SCAN+rVV10": -1.62, "optB88-vdW": -1.68, "BEEF-vdW": -1.34}, {"member": "R = phenyl", "rev-vdW-DF2": -1.51, "r²SCAN+rVV10": -1.61, "optB88-vdW": -1.71, "BEEF-vdW": -1.12}, {"member": "R = benzyl", "rev-vdW-DF2": -1.78, "r²SCAN+rVV10": -1.9, "optB88-vdW": -2.02, "BEEF-vdW": -1.41}, {"member": "R = octyl", "rev-vdW-DF2": -2.01, "r²SCAN+rVV10": -2.1, "optB88-vdW": -2.36, "BEEF-vdW": -1.61}, {"member": "R = 11-aminoundecyl", "rev-vdW-DF2": -2.33, "r²SCAN+rVV10": -2.42, "optB88-vdW": -2.81, "BEEF-vdW": -1.81}, {"member": "R = 11-hydroxyundecyl", "rev-vdW-DF2": -2.34, "r²SCAN+rVV10": -2.4, "optB88-vdW": -2.8, "BEEF-vdW": -1.88}, {"member": "R = undec-10-enyl", "rev-vdW-DF2": -2.22, "r²SCAN+rVV10": -2.28, "optB88-vdW": -2.65, "BEEF-vdW": -1.84}, {"member": "R = undecyl", "rev-vdW-DF2": -2.22, "r²SCAN+rVV10": -2.26, "optB88-vdW": -2.66, "BEEF-vdW": -1.85}, {"member": "R = biphenyl-4-yl", "rev-vdW-DF2": -1.86, "r²SCAN+rVV10": -2.0, "optB88-vdW": -2.21, "BEEF-vdW": -1.23}, {"member": "R = dodecyl", "rev-vdW-DF2": -2.32, "r²SCAN+rVV10": -2.41, "optB88-vdW": -2.81, "BEEF-vdW": -1.78}, {"member": "R = octadecyl", "rev-vdW-DF2": -2.78, "r²SCAN+rVV10": -2.89, "optB88-vdW": -3.48, "BEEF-vdW": -2.08}], "agreement": {"margin": 0.1, "r²SCAN+rVV10 against rev-vdW-DF2": {"on_each_member's_sign": {"agree": 11, "disagree": 0}, "on_each_pair's_order": {"agree": 46, "disagree": 0, "too_close_to_tell": 9}, "mean_difference": -0.0882, "mean_absolute_difference_as_percent_of_the_mean_size": 4.2, "mean_absolute_difference_in_changes_between_members_as_percent_of_their_mean_size": 7.7}, "optB88-vdW against rev-vdW-DF2": {"on_each_member's_sign": {"agree": 11, "disagree": 0}, "on_each_pair's_order": {"agree": 47, "disagree": 0, "too_close_to_tell": 8}, "mean_difference": -0.388, "mean_absolute_difference_as_percent_of_the_mean_size": 18.6, "mean_absolute_difference_in_changes_between_members_as_percent_of_their_mean_size": 41.0}, "BEEF-vdW against rev-vdW-DF2": {"on_each_member's_sign": {"agree": 11, "disagree": 0}, "on_each_pair's_order": {"agree": 41, "disagree": 1, "too_close_to_tell": 13}, "mean_difference": 0.452, "mean_absolute_difference_as_percent_of_the_mean_size": 21.7, "mean_absolute_difference_in_changes_between_members_as_percent_of_their_mean_size": 35.4}}}, {"quantity": "the change of work function, in eV"}]}